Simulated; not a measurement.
{"formula": "BiMgO3", "space_group": "P2_1/c", "property": "infrared spectrum", "method": {"name": "r²SCAN, from the harmonic vibrations at Γ and the Born charges", "program": "dft", "known_error": "In our tests of r²SCAN on 200 measured infrared and Raman lines of 41 crystals, half of the frequencies were within 1.6% and nine in ten within 7%, soft ones worst, but no intensity was compared with a measurement."}, "notes": ["By symmetry, the optical modes are 12Ag + 12Bg, seen in Raman spectra alone; and 17Au + 16Bu, seen in infrared spectra alone.", "Only a few kinds of bond are examined in naming a mode's motion, so it may also stretch others.", "The lines are at their harmonic, transverse frequencies, and a negative one is imaginary. Stability away from Γ wasn't calculated. Intensities are areas, averaged over directions and for a mole of the formula as it's written. A relative one has the largest as 100, and is null where symmetry forbids the line. Brackets give the direction of the field that is absorbed. Only the main shares of the kinetic energy are given.", "The values leave out spin–orbit coupling.", "The remaining notes are on the crystal's structure and ground state.", "The gap in r²SCAN is typically 20 to 30% too narrow, by our tests.", "With spin–orbit coupling a gap in r²SCAN is usually too narrow, so it needn't be nearer the real one than the gap without."], "caution": "Some of these results are doubtful; see the notes after them.", "values": {"infrared_active_lines": 33, "strongest_line_cm-1": null, "as_calculated_for_the_unstable_structure": {"strongest_line_cm-1": 497, "its_intensity_km_per_mol": 461, "total_intensity_km_per_mol": 4541, "highest_polar_longitudinal_frequency_cm-1": 642, "lines": [{"frequency_cm-1": -73, "symmetry": "Bu (⊥ b)", "relative_intensity": 47, "raman_active": false, "kinetic_energy": "O 60%, Bi 36%"}, {"frequency_cm-1": -43, "symmetry": "Au (∥ b)", "relative_intensity": 12, "raman_active": false, "kinetic_energy": "Bi 48%, O 44%"}, {"frequency_cm-1": 28, "symmetry": "Au (∥ b)", "relative_intensity": 0, "raman_active": false, "kinetic_energy": "Bi 53%, O 46%"}, {"frequency_cm-1": 66, "symmetry": "Au (∥ b)", "relative_intensity": 0, "raman_active": false, "kinetic_energy": "Bi 96%"}, {"frequency_cm-1": 69, "symmetry": "Bu (⊥ b)", "relative_intensity": 7, "raman_active": false, "kinetic_energy": "Bi 92%"}, {"frequency_cm-1": 89, "symmetry": "Au (∥ b)", "relative_intensity": 4, "raman_active": false, "kinetic_energy": "Bi 70%, O 22%"}, {"frequency_cm-1": 90, "symmetry": "Bu (⊥ b)", "relative_intensity": 33, "raman_active": false, "kinetic_energy": "Bi 78%, O 18%"}, {"frequency_cm-1": 110, "symmetry": "Au (∥ b)", "relative_intensity": 3, "raman_active": false, "kinetic_energy": "Bi 51%, O 47%"}, {"frequency_cm-1": 115, "symmetry": "Bu (⊥ b)", "relative_intensity": 16, "raman_active": false, "kinetic_energy": "Bi 78%"}, {"frequency_cm-1": 129, "symmetry": "Ag", "relative_intensity": null, "raman_active": true, "kinetic_energy": "O 74%, Mg 26%"}, {"frequency_cm-1": 139, "symmetry": "Bu (⊥ b)", "relative_intensity": 20, "raman_active": false, "kinetic_energy": "O 44%, Bi 41%, Mg 16%"}, {"frequency_cm-1": 159, "symmetry": "Au (∥ b)", "relative_intensity": 2, "raman_active": false, "kinetic_energy": "Bi 75%"}, {"frequency_cm-1": 165, "symmetry": "Bg", "relative_intensity": null, "raman_active": true, "kinetic_energy": "O 70%, Mg 30%"}, {"frequency_cm-1": 181, "symmetry": "Bu (⊥ b)", "relative_intensity": 20, "raman_active": false, "kinetic_energy": "O 70%, Bi 15%"}, {"frequency_cm-1": 181, "symmetry": "Au (∥ b)", "relative_intensity": 4, "raman_active": false, "kinetic_energy": "Bi 53%, O 40%"}, {"frequency_cm-1": 202, "symmetry": "Ag", "relative_intensity": null, "raman_active": true, "kinetic_energy": "Mg 63%, O 37%"}, {"frequency_cm-1": 213, "symmetry": "Au (∥ b)", "relative_intensity": 40, "raman_active": false, "kinetic_energy": "O 44%, Mg 44%"}, {"frequency_cm-1": 224, "symmetry": "Bg", "relative_intensity": null, "raman_active": true, "kinetic_energy": "O 71%, Mg 29%"}, {"frequency_cm-1": 231, "symmetry": "Bu (⊥ b)", "relative_intensity": 18, "raman_active": false, "kinetic_energy": "Mg 38%, Bi 34%, O 27%"}, {"frequency_cm-1": 235, "symmetry": "Ag", "relative_intensity": null, "raman_active": true, "kinetic_energy": "O 53%, Mg 47%"}, {"frequency_cm-1": 236, "symmetry": "Au (∥ b)", "relative_intensity": 24, "raman_active": false, "kinetic_energy": "O 52%, Mg 27%, Bi 22%"}, {"frequency_cm-1": 250, "symmetry": "Bg", "relative_intensity": null, "raman_active": true, "kinetic_energy": "Mg 64%, O 36%"}, {"frequency_cm-1": 256, "symmetry": "Au (∥ b)", "relative_intensity": 0, "raman_active": false, "kinetic_energy": "O 50%, Mg 42%", "motion": "stretches Bi–O"}, {"frequency_cm-1": 263, "symmetry": "Bu (⊥ b)", "relative_intensity": 87, "raman_active": false, "kinetic_energy": "O 70%, Bi 27%", "motion": "stretches Bi–O"}, {"frequency_cm-1": 284, "symmetry": "Bu (⊥ b)", "relative_intensity": 11, "raman_active": false, "kinetic_energy": "Mg 47%, O 32%, Bi 21%"}, {"frequency_cm-1": 300, "symmetry": "Au (∥ b)", "relative_intensity": 63, "raman_active": false, "kinetic_energy": "O 57%, Mg 39%", "motion": "stretches Bi–O"}, {"frequency_cm-1": 309, "symmetry": "Bg", "relative_intensity": null, "raman_active": true, "kinetic_energy": "O 59%, Mg 41%"}, {"frequency_cm-1": 316, "symmetry": "Bg", "relative_intensity": null, "raman_active": true, "kinetic_energy": "O 56%, Mg 44%"}, {"frequency_cm-1": 316, "symmetry": "Ag", "relative_intensity": null, "raman_active": true, "kinetic_energy": "O 63%, Mg 37%"}, {"frequency_cm-1": 320, "symmetry": "Bu (⊥ b)", "relative_intensity": 67, "raman_active": false, "kinetic_energy": "O 76%, Mg 23%", "motion": "stretches Bi–O"}, {"frequency_cm-1": 333, "symmetry": "Ag", "relative_intensity": null, "raman_active": true, "kinetic_energy": "O 76%, Mg 24%"}, {"frequency_cm-1": 336, "symmetry": "Bg", "relative_intensity": null, "raman_active": true, "kinetic_energy": "Mg 52%, O 48%"}, {"frequency_cm-1": 341, "symmetry": "Bu (⊥ b)", "relative_intensity": 28, "raman_active": false, "kinetic_energy": "Mg 61%, O 25%", "motion": "stretches Mg–O"}, {"frequency_cm-1": 346, "symmetry": "Ag", "relative_intensity": null, "raman_active": true, "kinetic_energy": "Mg 63%, O 37%"}, {"frequency_cm-1": 360, "symmetry": "Au (∥ b)", "relative_intensity": 5, "raman_active": false, "kinetic_energy": "Mg 61%, O 27%", "motion": "stretches Mg–O"}, {"frequency_cm-1": 385, "symmetry": "Ag", "relative_intensity": null, "raman_active": true, "kinetic_energy": "O 85%, Mg 15%", "motion": "stretches Bi–O and Mg–O"}, {"frequency_cm-1": 399, "symmetry": "Bu (⊥ b)", "relative_intensity": 86, "raman_active": false, "kinetic_energy": "O 70%, Mg 26%", "motion": "stretches Mg–O and Bi–O"}, {"frequency_cm-1": 412, "symmetry": "Au (∥ b)", "relative_intensity": 39, "raman_active": false, "kinetic_energy": "O 77%", "motion": "stretches Mg–O"}, {"frequency_cm-1": 419, "symmetry": "Bg", "relative_intensity": null, "raman_active": true, "kinetic_energy": "O 89%", "motion": "stretches Mg–O and Bi–O"}, {"frequency_cm-1": 432, "symmetry": "Bu (⊥ b)", "relative_intensity": 51, "raman_active": false, "kinetic_energy": "O 76%, Mg 23%", "motion": "stretches Mg–O"}, {"frequency_cm-1": 434, "symmetry": "Ag", "relative_intensity": null, "raman_active": true, "kinetic_energy": "O 88%", "motion": "stretches Mg–O"}, {"frequency_cm-1": 438, "symmetry": "Bg", "relative_intensity": null, "raman_active": true, "kinetic_energy": "O 90%", "motion": "stretches Bi–O"}, {"frequency_cm-1": 445, "symmetry": "Au (∥ b)", "relative_intensity": 48, "raman_active": false, "kinetic_energy": "O 84%", "motion": "stretches Bi–O and Mg–O"}, {"frequency_cm-1": 460, "symmetry": "Ag", "relative_intensity": null, "raman_active": true, "kinetic_energy": "O 94%", "motion": "stretches Bi–O"}, {"frequency_cm-1": 465, "symmetry": "Bg", "relative_intensity": null, "raman_active": true, "kinetic_energy": "O 94%", "motion": "stretches Mg–O"}, {"frequency_cm-1": 482, "symmetry": "Au (∥ b)", "relative_intensity": 1, "raman_active": false, "kinetic_energy": "O 90%", "motion": "stretches Bi–O"}, {"frequency_cm-1": 491, "symmetry": "Bu (⊥ b)", "relative_intensity": 45, "raman_active": false, "kinetic_energy": "O 94%", "motion": "stretches Bi–O"}, {"frequency_cm-1": 494, "symmetry": "Ag", "relative_intensity": null, "raman_active": true, "kinetic_energy": "O 95%", "motion": "stretches Bi–O and Mg–O"}, {"frequency_cm-1": 497, "symmetry": "Au (∥ b)", "relative_intensity": 100, "raman_active": false, "kinetic_energy": "O 93%", "motion": "stretches Bi–O"}, {"frequency_cm-1": 519, "symmetry": "Ag", "relative_intensity": null, "raman_active": true, "kinetic_energy": "O 99%", "motion": "stretches Bi–O"}, {"frequency_cm-1": 522, "symmetry": "Bu (⊥ b)", "relative_intensity": 11, "raman_active": false, "kinetic_energy": "O 93%", "motion": "stretches Bi–O and Mg–O"}, {"frequency_cm-1": 533, "symmetry": "Bg", "relative_intensity": null, "raman_active": true, "kinetic_energy": "O 97%", "motion": "stretches Mg–O and Bi–O"}, {"frequency_cm-1": 544, "symmetry": "Bu (⊥ b)", "relative_intensity": 83, "raman_active": false, "kinetic_energy": "O 95%", "motion": "stretches Bi–O"}, {"frequency_cm-1": 556, "symmetry": "Au (∥ b)", "relative_intensity": 4, "raman_active": false, "kinetic_energy": "O 91%", "motion": "stretches Bi–O"}, {"frequency_cm-1": 595, "symmetry": "Bg", "relative_intensity": null, "raman_active": true, "kinetic_energy": "O 90%", "motion": "stretches Bi–O"}, {"frequency_cm-1": 612, "symmetry": "Ag", "relative_intensity": null, "raman_active": true, "kinetic_energy": "O 100%", "motion": "stretches Bi–O"}, {"frequency_cm-1": 618, "symmetry": "Bg", "relative_intensity": null, "raman_active": true, "kinetic_energy": "O 98%", "motion": "stretches Bi–O"}]}}, "structure": {"cell": {"a": 5.603, "b": 5.657, "c": 9.811, "beta": 124.61}, "sites": [["Bi", "2a", 0, 0, 0], ["Bi", "2d", 0.5, 0, 0.5], ["Mg", "4e", 0.242, 0.0213, 0.7196], ["O", "4e", 0.1278, 0.1422, 0.4613], ["O", "4e", 0.2436, 0.6895, 0.3902], ["O", "4e", 0.4135, 0.1346, 0.2716]], "relaxed_in": "r²SCAN", "starting_structure": "a guess, made by putting other elements into another crystal's structure, and relaxing or resizing it with learned potentials"}, "ground_state": {"method": "r²SCAN", "program": "dft", "energy_above_hull_meV_per_atom": 117, "magnetic_order": "none"}, "notes_on_the_results": {"notes": ["The second strongest line, at 263 cm⁻¹, is 87% as strong as the strongest, so a small error could make them change places. No line or strength counts as a value, since the structure is unstable.", "The Born charges, as means over directions and each element's atoms, are 5.05 for Bi, 2.15 for Mg and −2.40 for O. A line's dipole needn't follow from the mean Born charges, since their principal values run from 3.83 to 6.00 for Bi and from −3.91 to −1.54 for O.", "An imaginary frequency means that in r²SCAN the crystal would distort along that vibration. Moving the atoms along the vibration at 73i cm⁻¹ would lower the space group to Pc.", "The remaining notes are on the crystal's structure and ground state.", "Another structure of this formula, one built by analogy with a form of BaBiO₃, in space group R-3, lies 18 meV per atom below the crystal."]}, "run_times": {"this_property": ["r²SCAN DFPT Γ-point phonons, permittivity and Born charges with their ground state (20 atoms, 75 k-points, further k-points of its own for the field's response): 86 s on 16 vCPUs (AMD EPYC)."]}}